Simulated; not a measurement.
{"material": "amorphous La₅₁Si₄₁Mg₈ oxide", "family": "silicate, aluminate and oxynitride glasses", "design": {"Al": 0, "Mg": 8, "Sr": 0, "La": 51, "Y": 0, "Sc": 0, "Ta": 0, "Ti": 0, "nitrogen": 0}, "nominal_atomic_percent": {"La": 19.14, "Si": 15.38, "Mg": 3.0, "O": 62.48}, "method": "One small cell of this glass, which a learned potential quenched from the melt. r²SCAN in the DFT code relaxed the atoms without spin, in a cell whose volume the potential had set, and HSE06 was run on the result. A gap lies between a cell's highest filled and lowest empty levels at Γ, so tail and defect states count. The formation energy is from the elements' crystals and O₂ and N₂ molecules, with no correction. The quench is many orders of magnitude faster than any real melt's, and the glass has no hydrogen or pores, so a deposited film may be denser or lighter. This composition may crystallise or unmix when it is really melted.", "check_against_measurements": "None of these values has been checked against measurements.", "atoms_in_the_cell": {"La": 16, "Mg": 2, "O": 50, "Si": 12}, "shows_crystalline_order": false, "formation_energy_ev_per_atom": -3.384, "r2scan_gap_ev": 4.401, "hse06_gap_ev": 5.586, "relaxation": {"converged": true, "steps": 15, "energy_change_ev": -0.173, "largest_force_left_ev_per_angstrom": 0.041}, "structure_from_the_learned_potential": {"cubic_cell_side_angstrom": 10.564, "positions_angstrom": {"La": [[2.02, 8.063, 4.479], [0.931, 4.378, 5.494], [7.966, 8.455, 2.079], [2.133, 3.052, 1.1], [4.221, 5.144, 6.986], [2.929, 0.899, 5.701], [0.004, 8.645, 7.969], [9.771, 5.124, 2.217], [7.71, 10.292, 5.897], [4.055, 4.98, 3.327], [6.14, 2.17, 8.303], [7.426, 6.304, 8.395], [4.248, 8.742, 7.782], [3.835, 8.034, 0.746], [5.841, 1.34, 1.619], [9.692, 0.911, 0.216]], "Mg": [[7.575, 4.094, 5.864], [1.918, 3.071, 8.205]], "O": [[2.081, 8.938, 6.712], [4.107, 9.477, 4.795], [5.373, 1.372, 5.983], [4.491, 7.42, 3.196], [9.111, 8.362, 5.846], [0.085, 9.334, 10.328], [1.598, 4.22, 3.084], [1.453, 5.051, 8.077], [8.876, 2.063, 8.988], [7.949, 5.078, 0.885], [5.752, 3.893, 2.036], [2.995, 9.632, 9.796], [6.436, 10.31, 8.117], [3.687, 3.862, 9.238], [9.855, 7.272, 1.272], [0.137, 6.525, 4.841], [9.655, 0.198, 7.3], [8.455, 5.806, 6.139], [1.238, 7.061, 10.004], [1.247, 10.371, 4.186], [3.676, 0.94, 8.147], [1.718, 8.224, 1.776], [0.217, 2.643, 7.094], [9.535, 1.163, 4.217], [0.682, 1.413, 2.091], [8.866, 3.734, 4.162], [8.117, 2.187, 6.544], [4.317, 2.05, 3.644], [5.851, 8.412, 9.865], [6.674, 9.02, 4.095], [8.476, 6.799, 3.615], [5.701, 3.914, 4.986], [8.251, 8.584, 8.78], [6.977, 1.742, 4.007], [5.567, 7.111, 7.043], [9.666, 9.904, 2.447], [2.792, 3.17, 6.322], [7.463, 10.323, 0.155], [5.724, 5.288, 10.292], [3.429, 5.334, 0.956], [8.472, 2.165, 1.964], [6.619, 2.823, 10.483], [3.828, 6.555, 9.164], [1.611, 1.585, 9.669], [6.44, 4.315, 7.564], [2.916, 5.891, 5.201], [0.528, 4.533, 10.56], [3.879, 1.35, 0.313], [5.111, 9.655, 2.177], [9.789, 6.258, 8.721]], "Si": [[8.508, 2.275, 3.56], [0.593, 5.642, 9.338], [4.087, 5.218, 10.036], [9.105, 6.894, 5.121], [5.537, 2.319, 4.684], [9.44, 1.823, 7.484], [0.088, 0.387, 3.222], [5.108, 8.899, 3.649], [3.019, 0.694, 9.633], [6.593, 4.255, 0.701], [7.026, 9.442, 9.393], [0.57, 8.041, 0.629]]}}, "structure_relaxed_by_dft": {"cubic_cell_side_angstrom": 10.564, "positions_angstrom": {"La": [[1.939, 8.066, 4.468], [0.959, 4.396, 5.491], [7.963, 8.416, 2.091], [2.153, 3.049, 1.167], [4.256, 5.218, 6.931], [2.868, 1.01, 5.621], [10.541, 8.561, 8.009], [9.732, 5.104, 2.253], [7.709, 10.299, 5.997], [4.095, 5.025, 3.316], [5.781, 2.226, 8.37], [7.391, 6.298, 8.451], [4.203, 8.754, 7.713], [3.847, 8.051, 0.736], [5.916, 1.353, 1.603], [9.711, 0.957, 0.177]], "Mg": [[7.605, 4.056, 5.91], [1.961, 2.99, 8.177]], "O": [[2.017, 8.742, 6.72], [4.063, 9.457, 4.822], [5.375, 1.444, 6.002], [4.552, 7.443, 3.159], [9.102, 8.342, 5.809], [0.071, 9.31, 10.348], [1.698, 4.166, 3.147], [1.348, 4.916, 8.177], [9.417, 2.275, 8.972], [7.905, 5.148, 0.904], [5.723, 3.837, 1.952], [3.016, 9.65, 9.765], [6.321, 10.356, 8.203], [3.734, 3.848, 9.174], [9.87, 7.255, 1.324], [0.058, 6.476, 4.712], [9.648, 0.147, 7.388], [8.481, 5.785, 6.184], [1.211, 7.015, 10.022], [1.229, 10.411, 4.202], [3.47, 0.981, 8.043], [1.732, 8.228, 1.769], [0.455, 2.371, 6.839], [9.511, 1.158, 4.233], [0.652, 1.419, 2.113], [8.876, 3.73, 4.2], [8.225, 2.176, 6.618], [4.319, 2.075, 3.658], [5.896, 8.373, 9.949], [6.643, 9.131, 4.08], [8.325, 6.762, 3.647], [5.726, 3.956, 4.944], [8.181, 8.616, 8.707], [6.968, 1.77, 4.016], [5.594, 7.17, 7.037], [9.661, 9.877, 2.485], [2.897, 3.257, 6.296], [7.478, 10.345, 0.152], [5.721, 5.262, 10.244], [3.429, 5.305, 0.92], [8.473, 2.221, 1.987], [6.751, 2.834, 10.415], [3.816, 6.545, 9.125], [1.639, 1.583, 9.783], [6.379, 4.293, 7.548], [2.892, 5.943, 5.149], [0.499, 4.537, 0.16], [4.086, 1.378, 0.088], [5.007, 9.727, 2.183], [9.719, 6.196, 8.829]], "Si": [[8.504, 2.285, 3.59], [0.526, 5.566, 9.425], [4.084, 5.209, 9.997], [9.051, 6.864, 5.112], [5.543, 2.363, 4.685], [9.608, 1.798, 7.451], [0.056, 0.388, 3.238], [5.078, 8.956, 3.643], [3.017, 0.699, 9.603], [6.61, 4.245, 0.656], [6.992, 9.455, 9.417], [0.568, 8.021, 0.645]]}}, "run_times": ["a learned potential's quench at 7 K/ps in LAMMPS, 4 melts to a run, 4 runs (397 to 400 atoms): 2,312 to 2,720 s each on 4 vCPUs (Intel Xeon).", "a learned potential's quench of 6 small cells in LAMMPS (80 atoms): 213 s on 4 vCPUs (AMD EPYC).", "r²SCAN relaxation, 6 runs (77 to 83 atoms): 27 to 116 s each on 16 vCPUs (AMD EPYC).", "r²SCAN single point, 6 runs (77 to 83 atoms): 6 to 17 s each on 16 vCPUs (AMD EPYC).", "HSE06 single point, 6 runs (77 to 83 atoms): 14 to 26 s each on 16 vCPUs (AMD EPYC)."]}